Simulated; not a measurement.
{"property": "local vibrational modes of a defect", "host": "4H-SiC", "formula": "SiC", "defect": "Mg on a site of Si paired with Ti on a site of Si", "symbol": "Mg_Si–Ti_Si", "charge": "0", "space_group_of_the_host": "P6_3mc", "series": ["Local modes of Mg on a site of Si paired with another defect, in 4H-SiC", "Local modes of Mg_Si–Ti_Si in 4H-SiC, by charge", "Local modes of Mg_Si–Ti_Si(0) across hosts"], "method": "Every value is calculated by DFT, and not measured, in the plane-wave PAW program VASP 6.6.1, and is in the meta-GGA r²SCAN unless it's under another method's name. The cell has 96 sites, on the lattice of r²SCAN in our DFT code, with one mean-value k-point, a cutoff of 500 eV and the PAW files C_GW_new, Mg, Si and Ti_sv_GW. Each run began with a rough one in PBEsol. The form and spin that it starts from were the lowest at this charge in HSE06, in a search of many sites, shapes and spins in our DFT code, on an earlier build, in which this charge is stable for some Fermi levels. That leaves out states whose carrier spreads into the host's bands. Such a search misses a lower form in about 4% of cases. r²SCAN relaxed that start, and moved the light atom (Mg#1) by ±0.02 Å along three axes. The other force constants began as the perfect supercell's in r²SCAN, with guessed springs for new bonds. Those that a local mode needs were then calculated, by further moves along it, until at least 95% of it lay along calculated moves. That analysis is by our own code. To compare methods, the screened hybrid HSE06 and the GGAs PBEsol and RPBE were each set to relax the defect in that cell, and to move it there along the highest of those modes, up to three (only the highest of a degenerate set), allowing for a small change in their shape. All keep that one lattice. Each method's own would change its values. There is no dispersion term, spin–orbit coupling, temperature or zero-point expansion of the lattice.", "lab_check": "For modes of heavier atoms, r²SCAN passed a check against 45 measured lines in semiconductors, with none in an oxide. It found no mode for one. Its harmonic values of the rest were 2.0% off on average and 9% at worst, and its changes between defects in one host were 8% off, with the right sign in 269 of the 270 that were over 3%. HSE06 was about 2% off, and PBEsol and RPBE 3 to 4% too low. Over both H and heavier atoms, 45 isotope shifts were 4.6% off. Most of the measured lines were read in abstracts, reviews and tables, and no mode in a gap of the host's bands was among them.", "known_error": "In 95 defects in oxides, nitrides and other crystals with wide gaps, a cell of about twice this size changed local modes by 0.5% on average and 2.6% at most, but for one that relaxed otherwise. A 2×2×2 k-mesh changed those of about 120 defects by 0.2% on average and 3% at most. Harder PAW files at 950 eV changed 115 defects' modes by 0.5% on average and 7% at most. Moving every atom changed three defects' by at most 0.2%. A mode near a band's edge can count as local in one cell and not in another, and one can be missed if it's weakly localised, above all in a gap, or if it lies mostly on a displaced neighbour. Under 1,000 cm⁻¹ HSE06's values, which come from its forces, are now and then rough. ", "definitions": "A local mode here lies outside the perfect crystal's phonon bands (over 1% above their top, or in a gap and 2.5% clear of them), and has at least 30% of its kinetic energy on the light atoms and their neighbours. The defect's other atoms may have modes of their own, which are given apart, and only where they were calculated and lie over 2% above the bands. The point group is that of the atoms within about 3 Å of the defect, to 0.05 Å. Modes that it makes degenerate are given as one, at their mean, since the cell's shape and its k-points can split them, and can lower the point group too. Wavenumbers are harmonic unless they're called anharmonic, and are for each element's commonest isotope. Whether a mode shows in infrared absorption or Raman scattering isn't calculated. A light atom's force constants and own wavenumbers are with every other atom held, along its three principal axes, and aren't lines of a spectrum. Its quartiles are those of the wavenumbers among which its kinetic energy along that axis is shared once all atoms move. Inside the host's bands these are rough, since they rest mostly on the perfect crystal's force constants, and are no sharp lines. A small v is a vacancy.", "notes": ["In the search another spin lay within about 0.1 eV, so its spin is undecided."], "structure_in_r²SCAN": {"shape": "One Ti lies on a 4-fold site of Si, with 4 C at 1.92 to 2.03 Å. One Mg lies on a 4-fold site of Si, with 4 C at 2.05 to 2.12 Å. Those two atoms are 3.08 Å apart.", "point_group": "C1", "atoms_Å": {"Mg#1": "0.000 0.000 0.000", "C#2": "-1.711 0.876 -0.702", "C#3": "0.022 -0.017 2.116", "C#4": "-0.001 -2.013 -0.666", "C#5": "1.752 0.995 -0.666", "Ti#6": "-1.541 2.661 -0.019", "Si#7": "0.002 -1.809 -2.513", "Si#8": "1.569 0.892 -2.512", "Si#9": "0.012 1.772 2.575", "Si#10": "-1.539 -0.901 2.555"}, "largest_force_left_eV/Å": 0.008}, "electrons_in_r²SCAN": {"net_spin_μB": 2, "moments_in_the_atoms'_spheres_μB": {"Mg#1": 0.05, "C#3": 0.18, "C#4": 0.28, "C#5": 0.26}, "least_gap_within_one_spin_at_the_k_point_eV": 0.42, "energies_of_other_net_spins_above_it_unrelaxed_eV": {"0 μB, with every electron paired (opposed spins weren't tried, and may lie lower)": 0.28, "4 μB": 2.89}}, "top_of_the_host's_phonon_bands_in_r²SCAN": "956 cm⁻¹, from the force constants of a perfect cell of 160 sites. Those lack the long-range field of the longest longitudinal optical waves, which may lie higher, or in a gap. Without that field a gap among the optical bands can also close, and a mode in it then isn't listed.", "local_modes": [{"r²SCAN_wavenumber_cm⁻¹": 688, "degeneracy": 1, "lies": "in the gap between the host's phonon bands, from 627 to 740 cm⁻¹", "motion": "It's mostly a motion of other atoms, with under a tenth of its kinetic energy on Mg#1.", "shares_of_its_kinetic_energy": {"C#2": 0.58, "Mg#1": 0.09, "Ti#6": 0.07}, "moves_for_a_longest_of_1": {"Mg#1": "0.23 -0.10 0.10", "C#2": "-0.68 0.72 -0.15", "C#5": "-0.12 -0.06 0.04", "Ti#6": "0.00 -0.16 -0.06", "Si#7": "0.00 0.03 -0.05"}, "changes_of_bonds_with_those_moves": {"Mg#1–C#2": 1.2, "Mg#1–C#3": -0.1, "Mg#1–C#4": -0.11, "Mg#1–C#5": -0.25}, "isotopes_in_r²SCAN": [{"change": "²⁶Mg in place of ²⁴Mg at Mg#1", "wavenumber_cm⁻¹": 685, "shift_cm⁻¹": -2.2}, {"change": "¹³C in place of ¹²C at C#2", "wavenumber_cm⁻¹": 672, "shift_cm⁻¹": -16.0}], "by_method_cm⁻¹": {"r²SCAN": 688, "HSE06": 688, "PBEsol": 665, "RPBE": 672}, "methods'_range_as_%_of_their_mean": 3.5}, {"r²SCAN_wavenumber_cm⁻¹": 668, "degeneracy": 1, "lies": "in the gap between the host's phonon bands, from 627 to 740 cm⁻¹", "motion": "It's mostly a motion of other atoms, with under a tenth of its kinetic energy on Mg#1.", "shares_of_its_kinetic_energy": {"C#3": 0.49, "C#4": 0.09, "Si#10": 0.07, "Si#9": 0.06, "Mg#1": 0.02}, "moves_for_a_longest_of_1": {"Mg#1": "-0.05 0.06 -0.12", "C#3": "-0.09 0.03 1.00", "C#4": "0.01 -0.40 -0.15", "C#5": "0.15 0.07 -0.05", "Si#7": "0.00 0.05 0.05", "Si#9": "0.02 -0.19 -0.14", "Si#10": "0.18 0.08 -0.16"}, "changes_of_bonds_with_those_moves": {"Mg#1–C#3": 1.12, "Mg#1–C#4": 0.45, "Mg#1–C#5": 0.14}, "isotopes_in_r²SCAN": [{"change": "²⁶Mg in place of ²⁴Mg at Mg#1", "wavenumber_cm⁻¹": 668, "shift_cm⁻¹": -0.6}, {"change": "¹³C in place of ¹²C at C#3", "wavenumber_cm⁻¹": 655, "shift_cm⁻¹": -13.4}], "by_method_cm⁻¹": {"r²SCAN": 668, "HSE06": 675, "PBEsol": 649, "RPBE": 656}, "methods'_range_as_%_of_their_mean": 4.0}, {"r²SCAN_wavenumber_cm⁻¹": 659, "degeneracy": 1, "lies": "in the gap between the host's phonon bands, from 627 to 740 cm⁻¹", "motion": "It's mostly a motion of other atoms, with under a tenth of its kinetic energy on Mg#1.", "shares_of_its_kinetic_energy": {"C#4": 0.4, "C#5": 0.12, "Si#7": 0.07, "Mg#1": 0.04, "C#3": 0.04, "Si#8": 0.02}, "moves_for_a_longest_of_1": {"Mg#1": "0.08 0.20 0.07", "C#3": "0.03 0.00 -0.32", "C#4": "-0.03 -0.93 -0.38", "C#5": "-0.43 -0.28 0.21", "Si#7": "0.00 0.07 0.25", "Si#8": "0.01 -0.02 -0.16", "Si#9": "-0.01 0.08 0.06", "Si#10": "-0.07 -0.06 0.03"}, "changes_of_bonds_with_those_moves": {"Mg#1–C#3": -0.39, "Mg#1–C#4": 1.21, "Mg#1–C#5": -0.69}, "isotopes_in_r²SCAN": [{"change": "²⁶Mg in place of ²⁴Mg at Mg#1", "wavenumber_cm⁻¹": 658, "shift_cm⁻¹": -1.0}, {"change": "¹³C in place of ¹²C at C#4", "wavenumber_cm⁻¹": 644, "shift_cm⁻¹": -14.8}], "by_method_cm⁻¹": {"r²SCAN": 659, "HSE06": 648, "PBEsol": 645, "RPBE": 652}, "methods'_range_as_%_of_their_mean": 2.1}, {"r²SCAN_wavenumber_cm⁻¹": 651, "degeneracy": 1, "lies": "in the gap between the host's phonon bands, from 627 to 740 cm⁻¹", "motion": "It's mostly a motion of other atoms, with under a tenth of its kinetic energy on Mg#1.", "shares_of_its_kinetic_energy": {"C#5": 0.43, "C#4": 0.07, "Si#8": 0.07, "Mg#1": 0.02, "C#3": 0.02}, "moves_for_a_longest_of_1": {"Mg#1": "-0.13 -0.02 0.10", "C#2": "-0.07 0.07 -0.04", "C#3": "0.03 -0.02 -0.23", "C#4": "0.00 -0.39 -0.16", "C#5": "0.78 0.49 -0.39", "Si#7": "0.01 0.11 0.07", "Si#8": "-0.10 -0.09 0.23", "Si#9": "0.00 0.11 0.04", "Si#10": "-0.08 -0.05 0.04"}, "changes_of_bonds_with_those_moves": {"Mg#1–C#3": -0.34, "Mg#1–C#4": 0.43, "Mg#1–C#5": 1.14}, "isotopes_in_r²SCAN": [{"change": "²⁶Mg in place of ²⁴Mg at Mg#1", "wavenumber_cm⁻¹": 651, "shift_cm⁻¹": -0.6}, {"change": "¹³C in place of ¹²C at C#5", "no_value": "It then mixes with other modes, or no longer counts as local."}]}], "light_atoms_in_r²SCAN": [{"atom": "Mg#1", "neighbours_Å": {"C#2": 2.046, "C#3": 2.116, "C#4": 2.121, "C#5": 2.122}, "principal_axes": [{"axis": "-0.84 0.48 -0.24", "force_constant_eV/Å²": 13.8, "own_wavenumber_cm⁻¹": 395, "quartiles_cm⁻¹": [230, 320, 440]}, {"axis": "0.46 0.88 0.13", "force_constant_eV/Å²": 10.1, "own_wavenumber_cm⁻¹": 338, "quartiles_cm⁻¹": [240, 280, 350]}, {"axis": "-0.27 0.00 0.96", "force_constant_eV/Å²": 8.59, "own_wavenumber_cm⁻¹": 312, "quartiles_cm⁻¹": [210, 280, 330]}]}], "bonds_by_method_Å": {"mean from Mg#1 to C#2, C#3, C#4 and C#5": {"r²SCAN": 2.101, "HSE06": 2.109, "PBEsol": 2.101, "RPBE": 2.1}}, "host_crystal": {"primitive_cell_Å": ["3.0779 0.0000 0.0000", "-1.5390 2.6655 0.0000", "0.0000 0.0000 10.0772"], "supercell_matrices": {"96 sites": [[4, 2, 0], [-2, 2, 0], [1, 2, 1]]}}, "run_times": ["r²SCAN relaxation, force constants and local modes, in VASP, in the small cell (96 atoms): 11,695 s on 16 vCPUs (AMD EPYC).", "HSE06 relaxation and displacements, in VASP, in the small cell (96 atoms): 5,976 s on 32 vCPUs (AMD EPYC).", "PBEsol relaxation and displacements, in VASP, in the small cell (96 atoms): 638 s on 16 vCPUs (AMD EPYC).", "RPBE relaxation and displacements, in VASP, in the small cell (96 atoms): 686 s on 16 vCPUs (AMD EPYC).", "r²SCAN single point at another spin, in VASP, in the small cell, 2 runs (96 atoms): 141 to 188 s each on 16 vCPUs (AMD EPYC, Intel Xeon)."]}